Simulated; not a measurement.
{"film": "amorphous InGaZnO₄", "defect": "two H in an oxygen vacancy", "series": "Pairs of H in oxygen vacancies in amorphous InGaZnO₄, from site to site", "method": "Plane-wave PAW DFT in our DFT code, at the one k-point (¼, ¼, ¼) and at the film's own fixed lattice. r²SCAN found the structures, with the middle of a smooth cutoff at 330 eV in the searches and then at 540 eV. HSE06, DD-PBE0 and HISS are single points at those structures, at 510 eV. DD-PBE0 has 1/ε∞ = 0.276 of exact exchange, by the film's calculated ε∞, and HISS is a double range-separated hybrid. An even number of electrons was relaxed without spin, and then tested for a lower magnetic state in r²SCAN, but in the hybrids only at saddles with a narrow gap. \"HSE06, relaxed\" is no single point, but has each structure converged again in HSE06. At each charge DFT relaxed starting structures about the site, and for a full shell that stayed there a learned potential proposed more. The lowest form at the site was taken, which needn't be the lowest in the cell. Where hops were searched, it then settled, step by step, into any lower minimum that it reaches with its electrons kept, either over less than 0.2 eV or, if that minimum is no hop away, by a way no higher than its lowest hop. Values are for the settled form unless they say otherwise. At charge 0 only forms with both H on metals were searched, and others may lie lower. At +2, which was searched less widely, the pair is H₂, or one H on metal with a hydroxyl near it. A hop moves an O or H by over 1.5 Å to another site, or changes what an H is bonded to. It keeps any trapped electrons at every minimum and saddle on its way, and in r²SCAN has a barrier back of at least 0.15 eV. Its barrier is r²SCAN's highest saddle over the start, with no zero-point energy or correction for images. Where it has several, those within 0.1 eV of that one were tested too, and some lower ones, as where its prefactor is large. Its rate adds the waiting time over any of them that lengthens the wait by a quarter or more in some method. An untested one may still be the slowest. A rate is along that one way, and counts no time in any minimum but the start. A hop's end may fall further. A single hop may be undone, so these aren't the activation energies of diffusion. Climbing-image nudged elastic bands (NEBs) ran towards the likeliest neighbouring minima. A saddle was sought at each hump, and any that converged was relaxed down both sides, until saddles, or NEBs with no hump, joined the two ends, or a few rounds had run. The lowest hops found are given, with each sort of end in turn. Rates are from harmonic transition-state theory with quantum modes and no thermal expansion, times Skodje and Truhlar's tunnelling factor for a parabolic barrier. A prefactor is one saddle's rate divided by exp(−barrier/kT), so it includes the zero-point energy, which the barrier leaves out. Every method's rate has r²SCAN's prefactor, in which any other mode within 15 cm⁻¹ of zero counts as 15. The modes are the whole cell's, at the lower cutoff. Structures and charges are r²SCAN's. In, Ga and Zn count as bonded to O within 2.65, 2.35 and 2.5 Å, and to H within 2.45, 2.2 and 2.25. A bond to O is broken or made if it passes that by 0.15 Å on both sides. Coordinates are in Å from the O, the vacant site, the H or the middle of two H.", "film's_making": "The film is modelled by 8 cubic, periodic and stoichiometric cells of 168 atoms, with no surface and no hydrogen of their own. A learned potential cooled each from a melt, at 10 K/ps from 1,900 to 700 K, at no pressure. r²SCAN relaxed the cells to zero pressure, though a cube keeps a shear stress of about 1 GPa, and aged them: it put a vacancy (neutral, and +2) or a proton at each O, or a hydride beside each metal atom, relaxed, undid that and relaxed again, and kept any form that was over 0.04 eV lower with no O–O or metal–metal bond. A wider search can still find lower ones. A sputtered or ALD film isn't made so, and its structure may differ.", "known_errors": "At 34 sites r²SCAN's search was repeated with twice the effort and another seed. Of their 50 lowest barriers, 37 stayed within 0.05 eV. The rest moved by a median of 24%, and three several-fold, mostly as the defect began in another form. At the full cutoff and with opposite finite differences, 12 hops' r²SCAN prefactors moved by 0.08 of a decade (root mean square; 20%), but the harmonic approximation itself wasn't tested. Converged again in cells eight times as large, in r²SCAN at the lower cutoff, 61 barriers moved by 0.10 eV (root mean square; 12% of their mean), and most where the defect rearranges the film widely. Nine more had saddles whose filled level lay over r²SCAN's conduction edge or within 0.3 eV of it, and at least four of those ionised. Even with their electrons kept at the defect, the nine fell by 25% on average (17% in HSE06 at those structures), and two by over 75%. At the same structures, 31 r²SCAN barriers differed in VASP by 0.05 eV (root mean square; 6%). Against the RPA at the same structures, 36 barriers of defects with H were on average 12% lower in r²SCAN, and 7 to 8% in HSE06 and DD-PBE0, while HISS's scattered by 12%. For 24 of bare vacancies, the root mean square difference was 5% in HSE06 and DD-PBE0, 10% in r²SCAN and 14% in HISS.", "lab_check": "We found no measured barrier or rate that is known to be this defect's, so these values are unchecked. Models of films' anneals and transistors' drift that were built on like calculations have missed their tests against measurements.", "cell": {"atoms": "In24 Ga24 Zn24 O96", "side_Å": 12.92, "film's_density_g/cm³": 5.84}, "site": "cell 8, site 114 (Ga2Zn), an O that was chosen at random, apart from its cell's others", "charges": [{"charge": "0", "start": {"vacant_O_site_in_the_perfect_film": {"its_metals_(and_how_many_O_each_has)": "Ga at 1.83 Å (4 O), Ga at 1.85 Å (4 O), Zn at 1.96 Å (4 O)", "Bader_charge_e": -1.29, "electron's_potential_energy_over_the_mean_at_O_eV": -0.32}, "hydrogen_is": "two H on metals", "hydrogen": [{"nearest_O_Å": 2.63, "its_metals": "Ga at 1.62 Å (3 O), Ga at 1.88 Å (3 O)", "other_H_Å": 2.257, "Bader_charge_e": -0.44}, {"nearest_O_Å": 2.469, "its_metals": "Zn at 1.63 Å (3 O), Ga at 1.73 Å (3 O)", "other_H_Å": 2.257, "Bader_charge_e": -0.44}]}, "search": "31 relaxations at neighbouring places, 17 NEBs and 21 saddles", "hops": [{"hop": "from two H on metals to H₂", "saddles_on_the_way": 2, "H_moves_Å": [2.25, 3.57], "film's_change": {"furthest_move": "Ga by 1.08 Å", "move_over_0.5_Å": "2 Ga and 1 Zn", "bonds_made": "1 Ga–O and 1 Zn–O"}, "saddle": {"its_unstable_mode_moves_most": "H", "hydrogen": [{"nearest_O_Å": 2.608, "its_metals": "Ga at 1.71 Å (3 O)", "other_H_Å": 1.007, "Bader_charge_e": -0.3}, {"nearest_O_Å": 2.754, "its_metals": "Ga at 1.94 Å (3 O), Zn at 2.03 Å (3 O), Ga at 2.15 Å (3 O)", "other_H_Å": 1.007, "Bader_charge_e": -0.03}], "atoms_within_3.5_Å_of_the_moving_H_xyz": "H 0.00 0.00 0.00; H -0.66 -0.27 0.71; Ga 1.73 0.77 -0.38; Zn -0.38 0.53 -1.92; Ga -1.62 1.15 0.82; O -1.88 1.78 -0.94; O -0.65 2.11 1.93; O 0.82 -2.84 0.18; O -1.86 -0.68 -2.26; O 2.35 1.30 1.37; O 3.07 -0.45 -0.93; O 1.91 2.60 -0.85; O -3.18 0.30 1.08; O 1.26 -1.21 2.89", "imaginary_wavenumber_cm⁻¹": 699}, "end": {"hydrogen_is": "H₂", "hydrogen": [{"nearest_O_Å": 2.448, "other_H_Å": 0.746, "Bader_charge_e": 0.04}, {"nearest_O_Å": 2.415, "other_H_Å": 0.746, "Bader_charge_e": -0.05}], "trapped_electrons": {"of_the_highest_filled_level": "Ga with 3 O has 24% (and gains 0.74 e), Zn with 3 O has 21% (and gains 0.43 e)", "closest_of_those_metals": "Ga–Zn at 2.45 Å, against 3.21 in the perfect film"}}, "end_over_the_start_eV": {"r²SCAN": 0.05, "HSE06": 0.07, "DD-PBE0": 0.09, "HISS": 0.19, "HSE06, relaxed": 0.07}, "barrier_eV": {"r²SCAN": 1.26, "HSE06": 1.33, "DD-PBE0": 1.37, "HISS": 1.54, "HSE06, relaxed": 1.33}, "barrier's_range_across_methods": {"eV": 0.28, "percent_of_their_mean": 21}, "zero-point_change_eV": -0.09, "rates": {"100 °C": {"prefactor_THz": 250.0, "log10_of_the_rate_per_second": {"r²SCAN": -2.6, "HSE06": -3.6, "DD-PBE0": -4.1, "HISS": -6.4, "HSE06, relaxed": -3.6}, "range_in_decades": 3.8, "H's_rate_over_D's": 2.3}, "250 °C": {"prefactor_THz": 130.0, "log10_of_the_rate_per_second": {"r²SCAN": 2.0, "HSE06": 1.3, "DD-PBE0": 0.9, "HISS": -0.7, "HSE06, relaxed": 1.3}, "range_in_decades": 2.7, "H's_rate_over_D's": 1.8}, "400 °C": {"prefactor_THz": 96.0, "log10_of_the_rate_per_second": {"r²SCAN": 4.6, "HSE06": 4.0, "DD-PBE0": 3.7, "HISS": 2.4, "HSE06, relaxed": 4.0}, "range_in_decades": 2.1, "H's_rate_over_D's": 1.6}}}, {"hop": "from two H on metals to one H on metal and a hydroxyl", "saddles_on_the_way": 2, "H_moves_Å": [3.67, 0.38], "film's_change": {"furthest_move": "Ga by 1.00 Å", "move_over_0.5_Å": "1 Ga and 1 In", "bonds_broken": "2 In–O and 1 Ga–O", "bonds_made": "2 In–O and 2 Ga–O"}, "saddle": {"its_unstable_mode_moves_most": "H", "hydrogen": [{"nearest_O_Å": 1.398, "next_O_Å": 2.58, "between_those_O_Å": 3.12, "nearest_O's_metals": "Ga at 1.92 Å (4 O), In at 2.19 Å (6 O), In at 2.37 Å (6 O)", "its_metals": "Ga at 1.88 Å (3 O)", "other_H_Å": 3.022, "Bader_charge_e": 0.15}, {"nearest_O_Å": 2.685, "its_metals": "Ga at 1.63 Å (3 O), Zn at 1.78 Å (3 O)", "other_H_Å": 3.022, "Bader_charge_e": -0.44}], "atoms_within_3.5_Å_of_the_moving_H_xyz": "H 0.00 0.00 0.00; O -1.01 -0.88 -0.41; Ga 0.43 1.79 0.39; In -1.96 0.94 -1.16; O -1.46 2.03 0.63; Ga -2.40 -1.13 0.88; O -0.23 0.63 -2.72; H 2.34 1.52 -1.17; O 2.66 -1.47 -0.19; O -1.71 -0.59 2.46; Zn -1.41 1.34 2.53; Zn 1.13 1.92 -2.41; O -0.02 3.13 -1.31; Ga 2.61 -1.41 1.69; Ga 1.69 -2.91 -0.89", "imaginary_wavenumber_cm⁻¹": 1381}, "end": {"hydrogen_is": "one H on metal and a hydroxyl", "hydrogen": [{"nearest_O_Å": 0.964, "next_O_Å": 2.51, "between_those_O_Å": 2.74, "nearest_O's_metals": "In at 2.12 Å (6 O), In at 2.12 Å (6 O)", "other_H_Å": 4.862, "Bader_charge_e": 0.58}, {"nearest_O_Å": 2.413, "its_metals": "Zn at 1.60 Å (3 O), Ga at 1.91 Å (3 O)", "other_H_Å": 4.862, "Bader_charge_e": -0.44}], "trapped_electrons": {"of_the_highest_filled_level": "Ga with 3 O has 19% (and gains 0.72 e), Ga with 3 O has 13% (and gains 0.55 e), Zn with 3 O has 6% (and gains 0.17 e)", "closest_of_those_metals": "Ga–Ga at 2.49 Å, against 3.16 in the perfect film"}}, "end_over_the_start_eV": {"r²SCAN": -0.44, "HSE06": -0.49, "DD-PBE0": -0.47, "HISS": -0.38, "HSE06, relaxed": -0.51}, "barrier_eV": {"r²SCAN": 1.47, "HSE06": 1.58, "DD-PBE0": 1.64, "HISS": 1.9, "HSE06, relaxed": 1.58}, "barrier's_range_across_methods": {"eV": 0.42, "percent_of_their_mean": 26}, "zero-point_change_eV": -0.13, "rates": {"100 °C": {"prefactor_THz": 1700.0, "log10_of_the_rate_per_second": {"r²SCAN": -4.7, "HSE06": -6.2, "DD-PBE0": -6.9, "HISS": -10.4, "HSE06, relaxed": -6.2}, "range_in_decades": 5.7, "H's_rate_over_D's": 6.2}, "250 °C": {"prefactor_THz": 290.0, "log10_of_the_rate_per_second": {"r²SCAN": 0.3, "HSE06": -0.8, "DD-PBE0": -1.3, "HISS": -3.8, "HSE06, relaxed": -0.8}, "range_in_decades": 4.1, "H's_rate_over_D's": 2.6}, "400 °C": {"prefactor_THz": 160.0, "log10_of_the_rate_per_second": {"r²SCAN": 3.2, "HSE06": 2.3, "DD-PBE0": 1.9, "HISS": 0.0, "HSE06, relaxed": 2.3}, "range_in_decades": 3.2, "H's_rate_over_D's": 2.0}}}, {"hop": "H moves among the metals", "saddles_on_the_way": 1, "H_moves_Å": [0.66, 2.99], "film's_change": {"furthest_move": "O by 0.96 Å", "move_over_0.5_Å": "1 O and 1 Zn", "bonds_broken": "1 Zn–O", "bonds_made": "1 Zn–O"}, "saddle": {"its_unstable_mode_moves_most": "Zn", "hydrogen": [{"nearest_O_Å": 2.79, "its_metals": "Ga at 1.72 Å (3 O), Ga at 1.77 Å (3 O)", "other_H_Å": 3.162, "Bader_charge_e": -0.47}, {"nearest_O_Å": 2.417, "its_metals": "Ga at 1.73 Å (4 O)", "other_H_Å": 3.162, "Bader_charge_e": -0.47}], "atoms_within_3.5_Å_of_the_moving_H_xyz": "H 0.00 0.00 0.00; Ga 0.48 -1.46 -0.80; O -1.30 -1.32 -1.55; Zn -1.99 1.46 0.39; O 1.45 -2.15 0.67; O 1.69 0.61 2.01; O 1.72 -0.93 -2.14; O 1.85 2.23 -0.51; Zn 1.70 1.15 -2.12; Zn -1.18 0.22 -2.75; Ga -2.74 -1.35 -0.44; H -1.07 1.25 2.70; Ga 2.83 1.34 0.75; O 0.04 1.69 -2.84; O -3.27 0.17 0.50; Ga 0.55 1.82 2.73; O -1.48 3.02 -0.43", "imaginary_wavenumber_cm⁻¹": 115}, "end": {"hydrogen_is": "two H on metals", "hydrogen": [{"nearest_O_Å": 2.769, "its_metals": "Ga at 1.71 Å (3 O), Ga at 1.76 Å (3 O)", "other_H_Å": 4.529, "Bader_charge_e": -0.47}, {"nearest_O_Å": 2.431, "its_metals": "Zn at 1.69 Å (3 O), Ga at 1.73 Å (4 O)", "other_H_Å": 4.529, "Bader_charge_e": -0.46}]}, "end_over_the_start_eV": {"r²SCAN": 1.1, "HSE06": 1.16, "DD-PBE0": 1.18, "HISS": 1.3}, "barrier_eV": {"r²SCAN": 1.55, "HSE06": 1.62, "DD-PBE0": 1.65, "HISS": 1.81, "HSE06, relaxed": 1.62}, "barrier's_range_across_methods": {"eV": 0.26, "percent_of_their_mean": 16}, "zero-point_change_eV": -0.09, "rates": {"100 °C": {"prefactor_THz": 330.0, "log10_of_the_rate_per_second": {"r²SCAN": -6.4, "HSE06": -7.4, "DD-PBE0": -7.8, "HISS": -9.9, "HSE06, relaxed": -7.3}, "range_in_decades": 3.5, "H's_rate_over_D's": 1.7}, "250 °C": {"prefactor_THz": 190.0, "log10_of_the_rate_per_second": {"r²SCAN": -0.6, "HSE06": -1.4, "DD-PBE0": -1.6, "HISS": -3.1, "HSE06, relaxed": -1.3}, "range_in_decades": 2.5, "H's_rate_over_D's": 1.4}, "400 °C": {"prefactor_THz": 140.0, "log10_of_the_rate_per_second": {"r²SCAN": 2.6, "HSE06": 2.0, "DD-PBE0": 1.8, "HISS": 0.6, "HSE06, relaxed": 2.0}, "range_in_decades": 1.9, "H's_rate_over_D's": 1.3}}, "notes": ["At the end, relaxing in HSE06 led to another structure, with a move of 0.9 Å, so that has no value."]}]}], "note_on_the_runs": "A run of rough relaxations has up to four, with the time of all and the steps of the longest.", "run_times": ["rough r²SCAN relaxations of a search, in our DFT code, 8 runs (169 atoms): 335 to 748 s each on 8 vCPUs (AMD EPYC).", "rough r²SCAN bands, with their saddles and descents, in our DFT code, 17 runs (169 atoms): 205 to 2,419 s each on 8 vCPUs (AMD EPYC, Intel Xeon).", "r²SCAN saddle search and single point, in our DFT code, 3 runs (169 atoms): 258 to 295 s each on 8 vCPUs (AMD EPYC).", "single points in HSE06, DD-PBE0, HISS, with the search for lower states, in our DFT code, 6 runs (169 atoms): 38 to 54 s each on one H200.", "HSE06 saddle search and single point, in our DFT code, 3 runs (169 atoms): 27 to 34 s each on one H200.", "r²SCAN relaxation and single point, in our DFT code, 3 runs (169 atoms): 209 to 263 s each on 8 vCPUs (AMD EPYC).", "HSE06 relaxation and single point, in our DFT code, 3 runs (169 atoms): 23 to 32 s each on one H200.", "the whole cell's rough r²SCAN force constants, by finite differences, in our DFT code, 4 runs (169 atoms): 186 to 210 s each on one H200."]}